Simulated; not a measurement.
{"material": "Fm-3m Al(111) on P6₃/mmc K₃P(0001)", "family": "metals on semiconductors and insulators", "design": {"substrate": "K3P", "film": "Al", "fit": 1}, "method": "One abrupt interface between two stoichiometric slabs in vacuum, at 0 K, with the film strained to the substrate. Indices are on the axes of each space group's standard setting. Each crystal was relaxed beforehand in r²SCAN+rVV10 in VASP. The learned potential PET-MAD ranked its faces and endings, and with D3 chose the arrangement, and but for magnetic metals and some other magnets set the film's thinning and inner displacements and each slab's far face, which DFT holds as they are. r²SCAN+rVV10 in our DFT code (PAW, 480 eV, dipole correction) relaxed up to 6 Å on each side of the interface, and the same atoms of each slab alone, for up to three pairs of endings. The values are those of the pair with the highest work of separation less the cost of its two cuts, which is the potential's less what the bare slabs gain in DFT. Band edges are those of the unstrained bulk crystals in HSE06, plus any spin–orbit shift from r²SCAN in VASP, lined up by the atoms' potentials in each slab's middle, and followed to the interface along any field there.", "check_against_measurements": {"summary": "The barriers were compared with published measurements on 249 pairs, whatever face was measured and with a pair's two barriers related by its measured gap, and were 0.45 eV off for electrons and 0.53 for holes (root mean square), with the largest misses on wide gaps. Their differences between two substrates under one metal beat predicting none, though for electrons only narrowly without the gaps of over 5 eV, but those between two metals on one substrate didn't: they were 0.44 eV off against 0.38, though 70% of those measured at 0.2 eV or more had the right sign. The works were compared with those of 62 pairs, mostly from liquid drops on ceramics or glass and then raised by 28% (the median by which the solid metals' calculated surface energies exceed their liquids' measured surface tensions), and were 0.76 J/m² too high on average, most of all on nitrides, SiC and diamond, and their differences were worse than predicting none (1.04 against 0.54 J/m²). The dipole is unchecked. Where two metals' barriers were calculated to differ by 0.65 eV or more, the measured difference was typically a third of that, so a ranking of metals is the calculation's, and may not hold in real contacts. The 25 electron barriers that were calculated at 0.6 eV or less, with 1.5 eV or more for holes, were 0.5 eV too low on average. About a fifth of the library was added after this comparison: most of its magnets, ordered alloys and semimetals, every crystal of over 24 atoms, and those with Pr, Nd or a noble gas. Eleven electron barriers with those metals, seven of them Cr's, were then 0.77 eV off, or 0.43 without Cr on BN, which was 2.2 eV too low. Three more were stopped unfinished.", "properties": {"electron barrier": {"bar": "missed, with an error in a change of substrate of 0.63 eV, against a bar of 0.40 and 1.31 for predicting no change", "least_change_taken_as_resolved": "0.65 eV"}, "hole barrier": {"bar": "missed, with an error in a change of substrate of 0.80 eV, against a bar of 0.40 and 1.71 for predicting no change", "least_change_taken_as_resolved": "0.8 eV"}}, "failed": {"a barrier's change between two metals on one substrate": "an error of 0.44 eV, against a bar of 0.40 and 0.38 for predicting no change", "work of separation": "an error in a change of 1.04 J/m², against a bar of 0.45 and 0.54 for predicting no change"}}, "known_limit": "Against measurements of liquid metals on crystals with a gap, this method's works of separation did worse than predicting no change. They are those of ideal, clean faces, and can be many times the measured ones, above all on diamond, SiC and nitrides.", "warnings": ["Nothing tests how far the two crystals would react in time, or whether this interface could be grown. Other faces, endings or oxygen contents can give very different values."], "substrate": {"formula": "K3P", "space_group": "P6_3/mmc", "lattice_lengths_A": [5.642, 5.642, 9.967], "face": "(0001)", "cells_in_the_ending": 1, "outer_planes_before_relaxing": "K, KP at 1.7 Å", "on_the_relaxed_bare_face": "each element's outermost atom lies at a depth of 0.0 Å for K and 1.7 Å for P", "hse06_gap_eV": 0.87, "r2scan_rvv10_gap_without_spin_orbit_coupling_eV": 0.59, "spin_orbit_coupling_included": false, "bare_ionisation_energy_eV": 2.48, "bare_electron_affinity_eV": 1.6}, "film": {"formula": "Al", "space_group": "Fm-3m", "lattice_lengths_A": [3.978, 3.978, 3.978], "face": "(111)", "cells_in_the_ending": 1, "outer_planes_before_relaxing": "Al, Al at 2.3 Å", "note": "The lattice lengths are the unstrained crystal's, and the bare levels the strained film's.", "bare_work_function_eV": 4.13}, "fit": "4 cells of Al(111) on 1 of K₃P(0001), with [1-10] along [11-20], in 27.6 Å² and 44 atoms; the film is strained by +0.3% and +0.3% in the plane and −0.1% along its normal", "values": {"electron_barrier_eV": 0.51, "hole_barrier_eV": 0.37, "work_of_separation_J_per_m2": 0.46, "shortest_distance_across_A": 3.53, "interface_dipole_eV": 2.02}, "standard_errors": {}, "definitions": {"electron_barrier_eV": "The substrate's conduction edge less the Fermi level.", "hole_barrier_eV": "The Fermi level less the substrate's valence edge.", "work_of_separation_J_per_m2": "The energy to part the interface into two relaxed slabs, with the film still strained.", "shortest_distance_across_A": "The shortest distance between an atom of the substrate and one of the film.", "interface_dipole_eV": "How far joining raises the film's levels against the substrate's, from where a common vacuum level puts them."}, "search": ["the learned potential PET-MAD, with D3's dispersion, relaxed 32 placings, and has a work of separation of 0.53 J/m² for this one", "K₃P ends, before relaxing and in one cell of its face, in K, KP at 1.7 Å"], "other_endings": [], "bonding": "shortest distance across 3.53 Å (Al–K, the film's atom first); contacts within 1.17 times their covalent radii and 0.7 Å of both atoms' shortest: Al–K 10.9 per nm² at 3.53–3.74 Å", "structure": {"cell_A": [[5.642, 0.0, 0.0], [-2.821, 4.886, 0.0], [0.0, 0.0, 51.84]], "symbols": "K K P K K K P K K K P K K K P K K K P K Al Al Al Al Al Al Al Al Al Al Al Al Al Al Al Al Al Al Al Al Al Al Al Al", "substrate_atoms": 20, "positions_from_the_learned_potential_A": [[0.01, 3.26, 6.76], [-2.81, 4.88, 8.5], [2.82, 1.62, 8.52], [-0.0, 3.26, 10.21], [2.82, 1.63, 11.84], [0.0, 0.0, 13.52], [0.0, 3.26, 13.52], [2.82, 1.63, 15.21], [0.0, 3.26, 16.82], [0.0, 0.0, 18.51], [2.82, 1.63, 18.51], [0.0, 3.26, 20.19], [2.82, 1.63, 21.81], [0.0, 0.0, 23.49], [0.0, 3.26, 23.49], [2.82, 1.63, 25.17], [0.01, 3.25, 26.88], [2.8, 4.86, 28.75], [2.81, 1.6, 28.37], [-0.05, 3.21, 30.39], [0.06, 4.48, 45.08], [4.29, 0.41, 42.77], [2.88, 1.23, 40.48], [0.06, 4.48, 38.18], [4.29, 0.42, 35.9], [2.89, 1.21, 33.57], [2.88, 4.48, 45.08], [1.47, 0.41, 42.77], [0.06, 1.23, 40.48], [2.88, 4.48, 38.18], [1.48, 0.42, 35.9], [0.07, 1.23, 33.6], [1.47, 2.03, 45.08], [2.88, 2.85, 42.77], [1.47, 3.67, 40.48], [1.47, 2.04, 38.18], [2.88, 2.85, 35.91], [1.49, 3.67, 33.62], [4.29, 2.03, 45.08], [0.06, 2.85, 42.77], [-1.35, 3.67, 40.48], [4.29, 2.04, 38.18], [0.07, 2.86, 35.91], [-1.35, 3.67, 33.64]], "relaxed_positions_A": [[0.01, 3.26, 6.76], [-2.81, 4.88, 8.5], [2.82, 1.62, 8.52], [-0.0, 3.26, 10.21], [2.82, 1.63, 11.84], [0.0, 0.0, 13.52], [0.0, 3.26, 13.52], [2.82, 1.63, 15.21], [0.0, 3.26, 16.82], [0.0, 0.0, 18.51], [2.82, 1.63, 18.51], [0.0, 3.26, 20.19], [2.82, 1.63, 21.81], [0.0, 0.0, 23.49], [0.0, 3.26, 23.49], [2.82, 1.63, 25.17], [-0.0, 3.25, 26.87], [2.81, 4.86, 28.87], [2.81, 1.61, 28.41], [-0.02, 3.21, 30.37], [0.08, 4.47, 45.09], [4.31, 0.41, 42.78], [2.9, 1.22, 40.49], [0.08, 4.48, 38.19], [4.3, 0.42, 35.88], [2.88, 1.23, 33.48], [2.9, 4.47, 45.09], [1.49, 0.41, 42.78], [0.08, 1.22, 40.49], [2.9, 4.48, 38.19], [1.48, 0.42, 35.88], [0.06, 1.23, 33.55], [1.49, 2.03, 45.09], [2.9, 2.85, 42.78], [1.49, 3.67, 40.49], [1.49, 2.04, 38.19], [2.89, 2.85, 35.89], [1.48, 3.68, 33.58], [4.31, 2.03, 45.09], [0.08, 2.85, 42.78], [-1.33, 3.67, 40.49], [4.31, 2.04, 38.19], [0.07, 2.86, 35.89], [-1.36, 3.68, 33.6]], "largest_force_eV_per_A": 0.032}, "run_times": ["structure search with the learned potential PET-MAD and D3 (44 atoms): 60 s on 16 vCPUs (Intel Xeon).", "r²SCAN+rVV10 potentials and edges of a bulk crystal in our DFT code (8 atoms): 7 s on 16 vCPUs (AMD EPYC).", "HSE06 band edges of a bulk crystal in our DFT code (8 atoms): 8 s on 16 vCPUs (AMD EPYC).", "r²SCAN+rVV10 relaxation of a slab in our DFT code, 3 runs (20 to 44 atoms): 19 to 180 s each on 16 vCPUs (AMD EPYC, Intel Xeon).", "r²SCAN+rVV10 single point of a slab in our DFT code, 3 runs (20 to 44 atoms): 18 to 119 s each on 16 vCPUs (AMD EPYC, Intel Xeon)."]}